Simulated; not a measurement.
{"formula": "Sb2O2(SO4)", "space_group": "P2_12_12", "property": "infrared spectrum", "method": {"name": "r²SCAN+rVV10, from the harmonic vibrations at Γ and the Born charges, with the response to a field in r²SCAN", "program": "dft", "known_error": "In our tests of r²SCAN on 200 measured infrared and Raman lines of 41 crystals, half of the frequencies were within 1.6% and nine in ten within 7%, soft ones worst, but no intensity was compared with a measurement."}, "notes": ["By symmetry, the optical modes are 13A, seen in Raman spectra alone; and 12B1 + 13B2 + 13B3, seen in both Raman and infrared spectra.", "Only a few kinds of bond are examined in naming a mode's motion, so it may also stretch others.", "The lines are at their harmonic, transverse frequencies. Stability away from Γ wasn't calculated. Intensities are areas, averaged over directions and for a mole of the formula as it's written. A relative one has the largest as 100, and is null where symmetry forbids the line. Brackets give the direction of the field that is absorbed. Only the main shares of the kinetic energy are given.", "The values leave out spin–orbit coupling.", "The remaining notes are on the crystal's structure and ground state.", "The gap in r²SCAN+rVV10 is typically 20 to 30% too narrow, by our tests.", "With spin–orbit coupling a gap in r²SCAN+rVV10 is usually too narrow, so it needn't be nearer the real one than the gap without."], "caution": "Some of these results are doubtful; see the notes after them.", "structure": {"cell": {"a": 4.993, "b": 10.84, "c": 4.956}, "sites": [["Sb", "4c", 0.1338, 0.3143, 0.2059], ["S", "2a", 0, 0, 0.191], ["O", "4c", 0.0073, 0.7497, 0.8648], ["O", "4c", 0.0433, 0.1089, 0.3636], ["O", "4c", 0.239, 0.9824, 0.0154]], "relaxed_in": "r²SCAN+rVV10", "starting_structure": "a guess, made by putting other elements into another crystal's structure, and relaxing or resizing it with learned potentials"}, "values": {"infrared_active_lines": 38, "strongest_line_cm-1": 1106, "its_intensity_km_per_mol": 1351, "total_intensity_km_per_mol": 7779, "highest_polar_longitudinal_frequency_cm-1": 1187, "lines": [{"frequency_cm-1": 52, "symmetry": "B2 (∥ b)", "relative_intensity": 0, "raman_active": true, "kinetic_energy": "Sb 62%, O 35%"}, {"frequency_cm-1": 54, "symmetry": "A", "relative_intensity": null, "raman_active": true, "kinetic_energy": "Sb 83%, O 15%"}, {"frequency_cm-1": 70, "symmetry": "B3 (∥ a)", "relative_intensity": 0, "raman_active": true, "kinetic_energy": "O 77%, Sb 22%", "motion": "turns SO₄ groups"}, {"frequency_cm-1": 71, "symmetry": "A", "relative_intensity": null, "raman_active": true, "kinetic_energy": "Sb 74%, O 16%"}, {"frequency_cm-1": 90, "symmetry": "B3 (∥ a)", "relative_intensity": 2, "raman_active": true, "kinetic_energy": "Sb 75%, O 24%"}, {"frequency_cm-1": 102, "symmetry": "B2 (∥ b)", "relative_intensity": 0, "raman_active": true, "kinetic_energy": "O 79%, Sb 21%", "motion": "turns SO₄ groups"}, {"frequency_cm-1": 108, "symmetry": "B1 (∥ c)", "relative_intensity": 0, "raman_active": true, "kinetic_energy": "Sb 73%, O 26%"}, {"frequency_cm-1": 113, "symmetry": "B2 (∥ b)", "relative_intensity": 21, "raman_active": true, "kinetic_energy": "O 56%, S 22%, Sb 22%", "motion": "shifts SO₄ groups"}, {"frequency_cm-1": 123, "symmetry": "B3 (∥ a)", "relative_intensity": 12, "raman_active": true, "kinetic_energy": "O 53%, Sb 26%, S 21%", "motion": "shifts SO₄ groups"}, {"frequency_cm-1": 125, "symmetry": "B2 (∥ b)", "relative_intensity": 41, "raman_active": true, "kinetic_energy": "O 64%, Sb 20%, S 16%", "motion": "shifts SO₄ groups"}, {"frequency_cm-1": 144, "symmetry": "B1 (∥ c)", "relative_intensity": 2, "raman_active": true, "kinetic_energy": "O 61%, Sb 22%, S 17%"}, {"frequency_cm-1": 146, "symmetry": "A", "relative_intensity": null, "raman_active": true, "kinetic_energy": "O 59%, Sb 26%"}, {"frequency_cm-1": 165, "symmetry": "B3 (∥ a)", "relative_intensity": 1, "raman_active": true, "kinetic_energy": "Sb 64%, O 33%"}, {"frequency_cm-1": 171, "symmetry": "A", "relative_intensity": null, "raman_active": true, "kinetic_energy": "Sb 70%, O 29%"}, {"frequency_cm-1": 197, "symmetry": "B2 (∥ b)", "relative_intensity": 0, "raman_active": true, "kinetic_energy": "Sb 81%, O 15%"}, {"frequency_cm-1": 201, "symmetry": "B1 (∥ c)", "relative_intensity": 0, "raman_active": true, "kinetic_energy": "Sb 82%, O 18%"}, {"frequency_cm-1": 201, "symmetry": "B3 (∥ a)", "relative_intensity": 0, "raman_active": true, "kinetic_energy": "O 85%", "motion": "turns SO₄ groups"}, {"frequency_cm-1": 219, "symmetry": "A", "relative_intensity": null, "raman_active": true, "kinetic_energy": "O 90%", "motion": "turns SO₄ groups"}, {"frequency_cm-1": 236, "symmetry": "B1 (∥ c)", "relative_intensity": 8, "raman_active": true, "kinetic_energy": "O 72%, Sb 22%"}, {"frequency_cm-1": 238, "symmetry": "B2 (∥ b)", "relative_intensity": 2, "raman_active": true, "kinetic_energy": "O 91%", "motion": "turns SO₄ groups"}, {"frequency_cm-1": 243, "symmetry": "A", "relative_intensity": null, "raman_active": true, "kinetic_energy": "O 87%"}, {"frequency_cm-1": 249, "symmetry": "B3 (∥ a)", "relative_intensity": 3, "raman_active": true, "kinetic_energy": "O 84%"}, {"frequency_cm-1": 257, "symmetry": "B3 (∥ a)", "relative_intensity": 0, "raman_active": true, "kinetic_energy": "O 76%, S 24%", "motion": "shifts SO₄ groups"}, {"frequency_cm-1": 284, "symmetry": "B2 (∥ b)", "relative_intensity": 6, "raman_active": true, "kinetic_energy": "O 91%"}, {"frequency_cm-1": 316, "symmetry": "B1 (∥ c)", "relative_intensity": 3, "raman_active": true, "kinetic_energy": "O 86%"}, {"frequency_cm-1": 412, "symmetry": "A", "relative_intensity": null, "raman_active": true, "kinetic_energy": "O 79%, Sb 21%"}, {"frequency_cm-1": 413, "symmetry": "B3 (∥ a)", "relative_intensity": 7, "raman_active": true, "kinetic_energy": "O 80%, Sb 20%"}, {"frequency_cm-1": 433, "symmetry": "B1 (∥ c)", "relative_intensity": 5, "raman_active": true, "kinetic_energy": "O 96%", "motion": "bends SO₄ groups"}, {"frequency_cm-1": 440, "symmetry": "A", "relative_intensity": null, "raman_active": true, "kinetic_energy": "O 98%", "motion": "bends SO₄ groups"}, {"frequency_cm-1": 467, "symmetry": "B1 (∥ c)", "relative_intensity": 4, "raman_active": true, "kinetic_energy": "O 97%", "motion": "bends SO₄ groups"}, {"frequency_cm-1": 472, "symmetry": "A", "relative_intensity": null, "raman_active": true, "kinetic_energy": "O 100%", "motion": "bends SO₄ groups"}, {"frequency_cm-1": 473, "symmetry": "B2 (∥ b)", "relative_intensity": 0, "raman_active": true, "kinetic_energy": "O 88%"}, {"frequency_cm-1": 487, "symmetry": "B1 (∥ c)", "relative_intensity": 6, "raman_active": true, "kinetic_energy": "O 92%"}, {"frequency_cm-1": 582, "symmetry": "B2 (∥ b)", "relative_intensity": 0, "raman_active": true, "kinetic_energy": "O 74%, S 26%", "motion": "bends SO₄ groups"}, {"frequency_cm-1": 582, "symmetry": "B3 (∥ a)", "relative_intensity": 10, "raman_active": true, "kinetic_energy": "O 74%, S 25%", "motion": "bends SO₄ groups"}, {"frequency_cm-1": 607, "symmetry": "A", "relative_intensity": null, "raman_active": true, "kinetic_energy": "O 78%, S 21%", "motion": "bends SO₄ groups"}, {"frequency_cm-1": 609, "symmetry": "B1 (∥ c)", "relative_intensity": 7, "raman_active": true, "kinetic_energy": "O 76%, S 24%", "motion": "bends SO₄ groups"}, {"frequency_cm-1": 621, "symmetry": "B2 (∥ b)", "relative_intensity": 9, "raman_active": true, "kinetic_energy": "O 80%, S 20%", "motion": "bends SO₄ groups"}, {"frequency_cm-1": 632, "symmetry": "B3 (∥ a)", "relative_intensity": 0, "raman_active": true, "kinetic_energy": "O 84%, S 15%", "motion": "bends SO₄ groups"}, {"frequency_cm-1": 643, "symmetry": "B3 (∥ a)", "relative_intensity": 92, "raman_active": true, "kinetic_energy": "O 94%", "motion": "stretches Sb–O"}, {"frequency_cm-1": 643, "symmetry": "A", "relative_intensity": null, "raman_active": true, "kinetic_energy": "O 94%", "motion": "stretches Sb–O"}, {"frequency_cm-1": 737, "symmetry": "B2 (∥ b)", "relative_intensity": 13, "raman_active": true, "kinetic_energy": "O 93%", "motion": "stretches Sb–O"}, {"frequency_cm-1": 749, "symmetry": "B1 (∥ c)", "relative_intensity": 13, "raman_active": true, "kinetic_energy": "O 93%", "motion": "stretches Sb–O"}, {"frequency_cm-1": 984, "symmetry": "B1 (∥ c)", "relative_intensity": 5, "raman_active": true, "kinetic_energy": "O 99%", "motion": "stretches S–O symmetrically"}, {"frequency_cm-1": 986, "symmetry": "A", "relative_intensity": null, "raman_active": true, "kinetic_energy": "O 98%", "motion": "stretches S–O symmetrically"}, {"frequency_cm-1": 1024, "symmetry": "B2 (∥ b)", "relative_intensity": 50, "raman_active": true, "kinetic_energy": "O 55%, S 45%", "motion": "stretches S–O antisymmetrically"}, {"frequency_cm-1": 1025, "symmetry": "B3 (∥ a)", "relative_intensity": 87, "raman_active": true, "kinetic_energy": "O 55%, S 45%", "motion": "stretches S–O antisymmetrically"}, {"frequency_cm-1": 1061, "symmetry": "A", "relative_intensity": null, "raman_active": true, "kinetic_energy": "O 56%, S 43%", "motion": "stretches S–O antisymmetrically"}, {"frequency_cm-1": 1096, "symmetry": "B1 (∥ c)", "relative_intensity": 64, "raman_active": true, "kinetic_energy": "O 58%, S 42%", "motion": "stretches S–O antisymmetrically"}, {"frequency_cm-1": 1106, "symmetry": "B2 (∥ b)", "relative_intensity": 100, "raman_active": true, "kinetic_energy": "O 54%, S 46%", "motion": "stretches S–O antisymmetrically"}, {"frequency_cm-1": 1169, "symmetry": "B3 (∥ a)", "relative_intensity": 0, "raman_active": true, "kinetic_energy": "O 54%, S 46%", "motion": "stretches S–O antisymmetrically"}]}, "ground_state": {"method": "r²SCAN+rVV10", "program": "dft", "energy_above_hull_meV_per_atom": 0, "magnetic_order": "none"}, "notes_on_the_results": {"notes": ["The second strongest line, at 643 cm⁻¹, is 92% as strong as the strongest, so a small error could make them change places.", "The Born charges, as means over directions and each element's atoms, are 3.69 for Sb, 4.07 for S and −1.91 for O. A line's dipole needn't follow from the mean Born charges, since their principal values run from 2.75 to 4.62 for Sb, from 3.40 to 5.04 for S and from −3.53 to −0.76 for O."]}, "run_times": {"this_property": ["r²SCAN+rVV10 finite-difference Γ-point phonons with their ground state (18 atoms, 48 k-points): 2.1 min on 16 vCPUs (AMD EPYC).", "r²SCAN DFPT permittivity and Born charges with their ground state (18 atoms, 48 k-points, further k-points of its own for the field's response): 16 s on 16 vCPUs (AMD EPYC).", "Together these used 38 vCPU-minutes."]}}